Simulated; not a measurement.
{"reaction": "Ti(N(CH3)2)4 + BCl3 → Ti(N(CH3)2)3Cl + BCl2N(CH3)2", "what": "Exchange of ligands in the gas: N(CH3)2 on Ti changes places with Cl on the B of BCl3.", "about": "One reaction of two uncharged molecules in the gas. The first is a precursor for atomic layer or chemical vapour deposition, a fragment of one or the product of its earlier exchanges, and the other a co-reactant, etchant, by-product or radical that it may meet. Such reactions run where doses overlap, and are only analogues of those on a surface. The reaction was listed by rule, so the same pair may react faster in another way, and its molecules may never have been made. Each is taken as a monomer, though some, such as BH3 and many of Al's, dimerise. Formulas show which atoms are joined, and no multiple bonds.", "method": {"program": "PySCF 2.15.1, in Gaussian basis sets with density fitting. Elements beyond Kr have scalar-relativistic core potentials, and lighter ones no relativity.", "search": "The learned potential OrbMol-v2 searched each molecule's shapes, conformers and spins. It sought the path from random guesses with the bonds half made, and by drawing the free molecules together, and followed each saddle down on both sides. Isomers of one complex are taken to interconvert freely.", "structures": "The lowest few forms of each molecule and the lowest path's saddles were relaxed in ωB97X-D3(BJ), in def2-TZVP with def2-SVP on C and H. So were that path's intermediates, and the reactants' complex and the deepest one where the potential binds them by over 34 kJ/mol, in one whole spin. That functional also gave the harmonic vibrations (by finite differences), the dipoles, the Mayer bond orders and the Hirshfeld charges, whose free atoms are spherical, spin-restricted Hartree–Fock ones.", "energies": "Single points on those structures in def2-TZVPD, with no counterpoise correction. ωB97M-V is the main method, and each molecule has the spin that is lowest in it. Open shells are unrestricted, and so is a singlet saddle, pair's complex or molecule with a partly filled d shell, where ωB97X-D3(BJ) finds that lower. Those states were tested for stability only in that functional, from which the others start. The d⁰ molecules of Cr, Ru and Os were tested too, unless a doubt says otherwise, but are taken as open shells only where all four functionals prefer that by 8 kJ/mol or more, since exact exchange favours it. Other singlet molecules are restricted and untested. r²SCAN has no exact exchange, and usually puts barriers too low. Spin–orbit coupling is left out, but for the levels of free O, OH and halogen atoms, which are from separate first-order PBE0 runs in our DFT code.", "thermal_terms": "Ideal gases at 1 bar, of rigid rotors with unscaled harmonic vibrations, each in one conformer. The entropy of modes under about 100 cm⁻¹ is damped by Grimme's formula. All the methods share these terms.", "rates": "Transition-state theory from the free reactants over each saddle, with Eckart's tunnelling. That is in series with their meeting, as hard spheres 5 Å across, and with the products' parting, by detailed balance with such a meeting (or for a single product, with its falling apart at kT/h). They're forward rates, in the limit of high pressure, with any complex in a steady state. An error of 10 kJ/mol changes one eightfold at 300 °C. The shared entropies' error can be tenfold too, and isn't in the spread."}, "known_errors": ["Against measurements on small molecules, ωB97M-V missed three of our five marks. Its reaction enthalpies are off by 7 kJ/mol on average (8%) in 27 cases with no transition metal, which passed, and by 20 (24%) in 14 with one, which missed. Its 16 rates of abstraction are off threefold on average, which passed. Its 12 other rates are off twentyfold, and their changes between like cases by 106%, which missed. The worst are its only two of transition metals: Ti(NMe2)4 with NH3 is ten million times too slow, for no known reason, and Fe(CO)4 with H2, which changes spin, 20,000 times too fast. Its 20 activation energies are off by 7 kJ/mol (42%), which missed. In that order CCSD(T), which lacks that Ti case, is off by 6%, 16%, elevenfold, eightfold and 21%. Four more cases have no calculated rate. Nearly all the rates are of silanes and germanes, and none is of Mo, W, Ru, Rh or Ir, nor of an exchange between centres, a silylation, an addition to an oxo or a transfer of O.", "In 47 random cases with a rate, most of them small, a separate search from other random starts gave one over ten times higher in 1 (2%), by 300,000 times, and over ten times lower in 2.", "DFT refines only the potential's lowest saddle for a stage, unless that fails. "], "molecules": {"Ti(N(CH3)2)4": {"spin": "singlet", "reacting_bonds": ["Ti–N 1.90 Å, order 0.96"], "dipole_D": 0.0, "symmetry_number": 2}, "BCl3": {"spin": "singlet", "reacting_bonds": ["B–Cl 1.74 Å, order 1.33"], "charges_e": ["B +0.16"], "dipole_D": 0.0, "symmetry_number": 6}, "Ti(N(CH3)2)3Cl": {"spin": "singlet", "reacting_bonds": ["Ti–Cl 2.28 Å, order 0.99"], "dipole_D": 3.66, "symmetry_number": 3}, "BCl2N(CH3)2": {"spin": "singlet", "reacting_bonds": ["B–N 1.39 Å, order 1.48"], "charges_e": ["B +0.16"], "dipole_D": 3.23, "symmetry_number": 2}}, "reaction_enthalpy_at_298_K_kJ_mol": {"ωB97M-V": -175.1, "PW6B95-D3(BJ)": -177.8, "PBE0-D3(BJ)": -174.0, "r²SCAN-D4": -174.5, "range": "3.8 kJ/mol, 2% of their mean size", "signs": "agree"}, "of_which_zero_point_kJ_mol": 9.3, "reaction_entropy_at_298_K_J_mol_K": 0.3, "ωB97M-V_reaction_free_energy_at_1_bar_kJ_mol": {"100 °C": -175.7, "200 °C": -176.4, "300 °C": -177.1, "400 °C": -177.9}, "paths": [{"whole_spin": "singlet", "tries": 142, "path": "The lowest found. A lower one may exist.", "stages": [{"saddle_between": "the reactants' complex and the products' complex, by descents on the potential, whose saddle is like this one", "imaginary_mode_cm-1": "108i", "enthalpy_over_the_free_reactants_at_298_K_kJ_mol": {"ωB97M-V": -120.2, "PW6B95-D3(BJ)": -118.6, "PBE0-D3(BJ)": -114.9, "r²SCAN-D4": -112.5, "range": "7.7 kJ/mol, 7% of their mean size", "signs": "agree"}, "of_which_zero_point_kJ_mol": 14.6, "entropy_at_298_K_J_mol_K": -215.6, "parting": ["Ti–N 2.62 Å, order 0.12", "B–Cl 2.35 Å, order 0.38"], "forming": ["Ti–Cl 2.37 Å, order 0.82", "B–N 1.47 Å, order 1.06"], "charge_on_the_first_reactants_atoms_e": 0.21, "structure_Å": "Ti 0.00 0.00 0.00; C 1.49 -1.51 2.50; H 0.72 -2.25 2.24; H 2.32 -1.60 1.78; H 1.86 -1.75 3.51; N 0.93 -0.15 2.44; C 2.01 0.82 2.65; H 1.62 1.84 2.69; H 2.55 0.62 3.60; H 2.73 0.76 1.82; C 2.53 -1.28 -0.97; H 2.90 -0.25 -0.89; H 2.62 -1.60 -2.03; H 3.20 -1.93 -0.38; N 1.16 -1.37 -0.50; C 0.63 -2.72 -0.49; H 1.22 -3.38 0.17; H -0.41 -2.72 -0.14; H 0.65 -3.16 -1.51; C 0.55 2.90 0.52; H 0.02 2.67 1.45; H 1.48 3.44 0.77; H -0.09 3.60 -0.06; N 0.81 1.69 -0.24; C 1.30 1.98 -1.58; H 0.58 2.62 -2.13; H 2.27 2.51 -1.54; H 1.44 1.06 -2.16; C -1.12 -0.80 -2.72; H -2.05 -1.41 -2.80; H -1.07 -0.17 -3.63; H -0.26 -1.49 -2.74; N -1.10 0.00 -1.52; C -2.15 1.00 -1.50; H -2.07 1.64 -0.60; H -3.16 0.54 -1.47; H -2.10 1.66 -2.39; Cl -0.84 1.67 3.65; B -0.30 0.02 3.22; Cl -1.79 -0.51 1.47; Cl -0.79 -1.22 4.41"}], "lowest_complexes_found": [{"what": "the reactants' complex", "enthalpy_over_the_free_reactants_at_298_K_kJ_mol": {"ωB97M-V": -154.3, "PW6B95-D3(BJ)": -156.1, "PBE0-D3(BJ)": -147.3, "r²SCAN-D4": -141.1, "range": "15.0 kJ/mol, 10% of their mean size", "signs": "agree"}, "entropy_at_298_K_J_mol_K": -214.5, "parting": ["Ti–N 2.25 Å, order 0.35", "B–Cl 1.89 Å, order 0.97"], "forming": ["Ti–Cl 2.82 Å, order 0.31", "B–N 1.53 Å, order 0.94"], "other_bonds_between_the_two": ["Ti–Cl 2.86 Å, order 0.25"], "charge_on_the_first_reactants_atoms_e": 0.17}]}], "rates": {"°C": [100, 200, 300, 400], "log10_rate_constant_cm3_per_molecule_and_s": {"ωB97M-V": [-9.6, -9.5, -9.5, -9.5], "PW6B95-D3(BJ)": [-9.6, -9.5, -9.5, -9.5], "PBE0-D3(BJ)": [-9.6, -9.5, -9.5, -9.5], "r²SCAN-D4": [-9.6, -9.5, -9.5, -9.5], "range": [0.0, 0.0, 0.0, 0.0]}, "ωB97M-V_log10_chance_per_collision": [0.0, 0.0, 0.0, 0.0], "ωB97M-V_limited_at_300_°C_by": "the reactants' meeting, so this is only a ceiling, and the need to line up can make the real rate far lower", "ωB97M-V_tunnelling_factor_at_the_highest_saddle": [1.0, 1.0, 1.0, 1.0]}, "doubts": ["Some of these results are doubtful; see the notes after them."], "notes_on_the_results": {"doubts": ["Its highest saddle lies below the free reactants in electronic energy, where transition-state theory overstates the rate. No barrier was sought on the way into the complex before it."]}, "run_times": ["search over shapes, conformers and spins, with the learned potential OrbMol-v2, 2 runs (29 to 37 atoms): 112 to 115 s each on 16 vCPUs (AMD EPYC, Intel Xeon).", "ωB97X-D3(BJ) relaxations and vibrations, and single points in four functionals, in PySCF, 2 runs (29 to 37 atoms): 2,543 to 5,897 s each on 16 vCPUs (AMD EPYC, Intel Xeon).", "search over shapes, conformers and spins, with the learned potential OrbMol-v2, 2 runs (4 to 12 atoms): 11 to 26 s each on 4 vCPUs (AMD EPYC).", "ωB97X-D3(BJ) relaxations and vibrations, and single points in four functionals, in PySCF (4 atoms): 66 s on 4 vCPUs (AMD EPYC).", "ωB97X-D3(BJ) relaxations and vibrations, and single points in four functionals, in PySCF (12 atoms): 268 s on 8 vCPUs (AMD EPYC).", "search for a reaction's path, with the learned potential OrbMol-v2 (41 atoms): 5,045 s on 16 vCPUs (AMD EPYC).", "ωB97X-D3(BJ) saddle search and vibrations, and single points in four functionals, in PySCF (41 atoms): 14,062 s on 32 vCPUs (Intel Xeon).", "ωB97X-D3(BJ) relaxation of a complex, its vibrations, and single points in four functionals, in PySCF (41 atoms): 7,827 s on 32 vCPUs (AMD EPYC)."]}